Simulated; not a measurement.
{"material": "amorphous Ta₄₀Si₃₅Y₂₅ oxynitride with 29% N", "family": "silicate, aluminate and oxynitride glasses", "design": {"Al": 0, "Mg": 0, "Sr": 0, "La": 0, "Y": 25, "Sc": 0, "Ta": 40, "Ti": 0, "nitrogen": 29}, "nominal_atomic_percent": {"Ta": 14.22, "Si": 12.45, "Y": 8.89, "O": 45.75, "N": 18.69}, "method": "One small cell of this glass, which a learned potential quenched from the melt. r²SCAN in the DFT code relaxed the atoms without spin, in a cell whose volume the potential had set, and HSE06 was run on the result. A gap lies between a cell's highest filled and lowest empty levels at Γ, so tail and defect states count. The formation energy is from the elements' crystals and O₂ and N₂ molecules, with no correction. The quench is many orders of magnitude faster than any real melt's, and the glass has no hydrogen or pores, so a deposited film may be denser or lighter. This composition may crystallise, unmix or lose nitrogen when it is really melted.", "check_against_measurements": "None of these values has been checked against measurements.", "atoms_in_the_cell": {"N": 15, "O": 38, "Si": 10, "Ta": 12, "Y": 7}, "shows_crystalline_order": false, "formation_energy_ev_per_atom": -2.543, "r2scan_gap_ev": 3.006, "hse06_gap_ev": 3.893, "relaxation": {"converged": true, "steps": 17, "energy_change_ev": -0.43, "largest_force_left_ev_per_angstrom": 0.048}, "structure_from_the_learned_potential": {"cubic_cell_side_angstrom": 10.382, "positions_angstrom": {"N": [[6.095, 8.042, 5.422], [6.908, 1.117, 0.941], [4.556, 9.922, 0.691], [7.354, 6.285, 9.875], [1.217, 4.741, 1.15], [1.512, 8.528, 5.042], [9.218, 0.709, 9.384], [8.994, 3.511, 2.053], [9.129, 8.546, 5.397], [1.616, 0.374, 2.863], [0.959, 3.216, 3.64], [0.601, 2.281, 0.923], [2.776, 4.96, 8.828], [3.733, 7.202, 6.892], [5.409, 0.672, 8.867]], "O": [[2.909, 9.368, 8.544], [7.361, 10.145, 7.049], [0.14, 8.503, 2.872], [1.047, 7.382, 7.638], [9.137, 6.26, 1.237], [0.746, 0.273, 7.403], [6.324, 6.9, 7.547], [6.087, 2.753, 3.502], [3.498, 2.308, 3.414], [7.779, 8.439, 1.823], [8.264, 3.492, 9.807], [6.439, 4.717, 1.784], [8.831, 6.431, 6.757], [10.195, 8.358, 0.045], [7.956, 4.238, 4.975], [9.661, 2.847, 6.674], [4.008, 9.701, 4.194], [6.476, 10.225, 3.891], [8.925, 8.539, 8.389], [1.469, 0.012, 0.003], [2.42, 7.436, 0.011], [5.702, 4.675, 8.489], [0.92, 2.954, 8.691], [8.693, 1.387, 4.218], [1.845, 1.277, 5.33], [9.592, 0.347, 1.629], [6.871, 9.059, 9.86], [2.576, 8.271, 2.369], [0.534, 5.697, 4.862], [3.316, 2.283, 0.052], [2.883, 5.188, 3.837], [2.054, 3.789, 6.055], [4.687, 7.014, 9.641], [4.837, 6.844, 2.153], [5.237, 5.298, 5.661], [5.05, 0.124, 6.243], [3.081, 1.685, 7.785], [6.302, 2.397, 6.957]], "Si": [[1.654, 4.518, 4.592], [6.095, 0.019, 10.305], [1.576, 9.062, 3.438], [2.017, 1.806, 3.782], [5.941, 6.183, 8.997], [0.804, 0.677, 1.372], [6.139, 0.813, 7.308], [5.216, 6.839, 6.236], [5.452, 9.518, 4.916], [0.372, 3.538, 2.039]], "Ta": [[0.019, 9.749, 8.958], [1.984, 3.642, 10.088], [3.495, 0.594, 9.391], [2.756, 6.878, 8.477], [4.003, 7.985, 1.035], [7.837, 8.228, 6.737], [0.96, 2.241, 6.924], [7.934, 2.945, 3.699], [7.937, 4.848, 0.782], [0.2, 7.315, 5.854], [8.276, 7.92, 0.152], [8.673, 1.789, 0.437]], "Y": [[7.929, 4.146, 7.124], [8.62, 9.672, 3.412], [2.801, 9.786, 6.322], [4.22, 3.714, 7.227], [4.937, 4.883, 3.422], [5.014, 0.966, 2.648], [0.835, 6.957, 1.478]]}}, "structure_relaxed_by_dft": {"cubic_cell_side_angstrom": 10.382, "positions_angstrom": {"N": [[6.045, 8.092, 5.426], [6.934, 1.098, 0.913], [4.617, 9.823, 0.69], [7.317, 6.309, 9.939], [1.248, 4.741, 1.187], [1.534, 8.544, 5.045], [9.148, 0.799, 9.29], [8.992, 3.505, 2.04], [9.138, 8.578, 5.309], [1.592, 0.382, 2.889], [0.991, 3.247, 3.644], [0.655, 2.281, 0.946], [2.784, 4.91, 8.897], [3.854, 6.635, 6.929], [5.427, 0.666, 8.867]], "O": [[3.045, 9.33, 8.432], [7.319, 10.18, 7.011], [0.123, 8.512, 2.845], [1.118, 7.24, 7.549], [9.067, 6.251, 1.356], [0.798, 0.296, 7.46], [6.409, 6.963, 7.559], [6.122, 2.76, 3.527], [3.499, 2.296, 3.438], [7.587, 8.409, 1.987], [8.248, 3.487, 9.81], [6.39, 4.571, 1.691], [8.854, 6.472, 6.689], [10.027, 8.381, 0.055], [8.13, 4.241, 4.956], [9.519, 2.777, 6.746], [3.992, 9.74, 4.166], [6.469, 10.291, 3.901], [9.129, 8.653, 8.136], [1.472, 10.351, 0.003], [2.39, 7.399, 10.368], [5.731, 4.725, 8.45], [0.87, 2.993, 8.743], [8.777, 1.415, 4.196], [1.792, 1.369, 5.37], [9.589, 0.345, 1.584], [7.008, 9.087, 9.821], [2.555, 8.251, 2.365], [0.55, 5.752, 4.739], [3.304, 2.233, 0.121], [3.059, 5.03, 4.283], [1.803, 3.838, 6.209], [4.675, 7.052, 9.606], [4.777, 6.74, 2.079], [5.616, 5.264, 5.593], [5.005, 0.175, 6.221], [3.101, 1.688, 7.817], [6.27, 2.438, 6.941]], "Si": [[1.611, 4.5, 4.686], [6.105, 10.355, 10.29], [1.554, 9.064, 3.43], [2.002, 1.816, 3.802], [5.953, 6.237, 8.982], [0.822, 0.671, 1.372], [6.112, 0.855, 7.277], [5.368, 6.773, 6.217], [5.43, 9.567, 4.894], [0.373, 3.539, 2.055]], "Ta": [[10.324, 9.826, 8.978], [2.0, 3.591, 10.154], [3.502, 0.582, 9.302], [2.784, 6.78, 8.465], [3.951, 7.95, 1.024], [7.9, 8.303, 6.666], [0.82, 2.261, 7.013], [7.983, 2.954, 3.696], [7.906, 4.83, 0.769], [0.209, 7.289, 5.832], [8.181, 7.905, 0.372], [8.655, 1.781, 0.434]], "Y": [[7.759, 4.185, 7.061], [8.624, 9.732, 3.421], [2.759, 9.949, 6.273], [4.093, 4.057, 7.126], [4.97, 4.795, 3.416], [5.014, 0.982, 2.626], [0.777, 6.978, 1.424]]}}, "run_times": ["a learned potential's quench at 7 K/ps in LAMMPS, 4 melts to a run, 4 runs (402 atoms): 5,306 to 5,420 s each on 4 vCPUs (AMD EPYC).", "a learned potential's quench of 6 small cells in LAMMPS (82 atoms): 229 s on 4 vCPUs (AMD EPYC).", "r²SCAN relaxation, 6 runs (81 to 82 atoms): 53 to 113 s each on 16 vCPUs (AMD EPYC, Intel Xeon).", "r²SCAN single point, 6 runs (81 to 82 atoms): 9 to 17 s each on 16 vCPUs (AMD EPYC, Intel Xeon).", "HSE06 single point, 6 runs (81 to 82 atoms): 26 to 46 s each on 16 vCPUs (Intel Xeon)."]}